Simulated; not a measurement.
{"material": "P2₁2₁2₁ BaGeO₃(001) on Fm-3m SrO(100)", "family": "junctions of semiconductors and insulators", "design": {"substrate": "SrO", "film": "BaGeO3", "fit": 1}, "method": "One abrupt interface between two stoichiometric slabs in vacuum, at 0 K, with the film strained to the substrate. Indices are on the axes of each space group's standard setting. Each crystal was relaxed beforehand in r²SCAN+rVV10 in VASP. The learned potential PET-MAD ranked its faces and endings, and with D3 chose the arrangement, and but for magnetic metals and some other magnets set the film's thinning and inner displacements and each slab's far face, which DFT holds as they are. r²SCAN+rVV10 in our DFT code (PAW, 480 eV, dipole correction) relaxed up to 6 Å on each side of the interface, and the same atoms of each slab alone, for up to three pairs of endings. The values are those of the pair with the highest work of separation less the cost of its two cuts, which is the potential's less what the bare slabs gain in DFT. Band edges are those of the unstrained bulk crystals in HSE06, plus any spin–orbit shift from r²SCAN in VASP, lined up by the atoms' potentials in each slab's middle, and followed to the interface along any field there.", "check_against_measurements": {"summary": "The valence offsets were compared with published measurements on 103 pairs, whatever face was measured, and the conduction offsets on 40, many of them derived from measured gaps. They were 0.91 and 0.93 eV off (root mean square). Half of the valence offsets were within 0.38 eV, but 19 missed by over 1 eV, and the worst by 3.9 eV. Sorted afterwards, those with a face that is said to be made neutral by a partly filled plane, or with a warning of a field, did no better than predicting no change, and those with a gap of over 6 eV were about 1.2 eV off. The work and the dipole are unchecked. About a fifth of the library was added after this comparison: most of its magnets, ordered alloys and semimetals, every crystal of over 24 atoms, and those with Pr, Nd or a noble gas.", "properties": {"valence offset": {"bar": "missed, with a mean error in a change of 0.92 eV, against a bar of 0.35 and 1.76 for predicting no change", "least_change_taken_as_resolved": "0.95 eV"}, "conduction offset": {"bar": "missed, with a mean error in a change of 0.70 eV, against a bar of 0.35 and 1.42 for predicting no change", "least_change_taken_as_resolved": "0.95 eV"}}}, "known_limit": "Our DFT code often warns that a k-mesh, which is shifted off Γ, lacks the crystal's symmetry. For 107 bulk crystals with that warning, the HSE06 gaps were within 0.1 eV of VASP's. Its effect on the slabs is untested.", "warnings": ["Nothing tests how far the two crystals would react in time, or whether this interface could be grown. Other faces, endings or oxygen contents can give very different values."], "caution": "Some of these results are doubtful; see the notes after them.", "substrate": {"formula": "SrO", "space_group": "Fm-3m", "lattice_lengths_A": [5.149, 5.149, 5.149], "face": "(100)", "cells_in_the_ending": 1, "outer_planes_before_relaxing": "SrO, SrO at 2.6 Å", "on_the_relaxed_bare_face": "each element's outermost atom lies at a depth of 0.0 Å for Sr and 0.1 Å for O", "hse06_gap_eV": 4.77, "r2scan_rvv10_gap_without_spin_orbit_coupling_eV": 3.75, "spin_orbit_coupling_included": true, "bare_ionisation_energy_eV": 4.81, "bare_electron_affinity_eV": 0.04}, "film": {"formula": "BaGeO3", "space_group": "P2_12_12_1", "lattice_lengths_A": [4.594, 5.7, 12.793], "face": "(001)", "cells_in_the_ending": 1, "outer_planes_before_relaxing": "O, Ba at 0.5 Å, GeO at 1.2 Å, O at 1.6 Å", "on_the_relaxed_bare_face": "each element's outermost atom lies at a depth of 0.0 Å for O, 0.4 Å for Ba and 1.1 Å for Ge", "note": "The lattice lengths are the unstrained crystal's, and the bare levels the strained film's.", "hse06_gap_eV": 5.51, "r2scan_rvv10_gap_without_spin_orbit_coupling_eV": 4.32, "spin_orbit_coupling_included": true, "bare_ionisation_energy_eV": 6.61, "bare_electron_affinity_eV": 1.11}, "fit": "4 cells of BaGeO₃(001) on 8 of SrO(100), with [1-10] along [011], in 106.0 Å² and 232 atoms; the film is strained by +2.9% and −1.6% in the plane and +0.0% along its normal", "values": {"valence_offset_eV": -1.91, "conduction_offset_eV": -1.18, "work_of_separation_J_per_m2": 0.58, "shortest_distance_across_A": 2.57, "interface_dipole_eV": -0.11, "alignment": "staggered (type II), with the lower conduction edge in BaGeO₃ and the higher valence edge in SrO"}, "standard_errors": {}, "definitions": {"valence_offset_eV": "The film's valence edge less the substrate's.", "conduction_offset_eV": "The film's conduction edge less the substrate's.", "work_of_separation_J_per_m2": "The energy to part the interface into two relaxed slabs, with the film still strained.", "shortest_distance_across_A": "The shortest distance between an atom of the substrate and one of the film.", "interface_dipole_eV": "How far joining raises the film's levels against the substrate's, from where a common vacuum level puts them."}, "search": ["the learned potential PET-MAD, with D3's dispersion, relaxed 32 placings, and has a work of separation of 0.64 J/m² for this one", "SrO ends, before relaxing and in one cell of its face, in SrO, SrO at 2.6 Å", "BaGeO₃ ends, before relaxing and in one cell of its face, in O, Ba at 0.5 Å, GeO at 1.2 Å, O at 1.6 Å", "BaGeO₃ is chiral, and the search may have laid it in either hand"], "other_endings": [], "bonding": "shortest distance across 2.57 Å (O–Sr, the film's atom first); contacts within 1.17 times their covalent radii and 0.7 Å of both atoms' shortest: O–Sr 5.7 per nm² at 2.57–3.03 Å, Ba–O 2.8 per nm² at 2.69–2.78 Å, Ba–Sr 0.9 per nm² at 3.41 Å", "structure": {"cell_A": [[-7.282, 0.0, 0.0], [-3.641, -14.563, 0.0], [0.0, 0.0, 48.0]], "symbols": "Sr O Sr O Sr O Sr O Sr O Sr O Sr O Sr O Sr O Sr O Sr O Sr O Sr O Sr O Sr O Sr O Sr O Sr O Sr O Sr O Sr O Sr O Sr O Sr O Sr O Sr O Sr O Sr O Sr O Sr O Sr O Sr O Sr O Sr O Sr O Sr O Sr O Sr O Sr O Sr O Sr O Sr O Sr O Sr O Sr O Sr O Sr O Sr O Sr O Sr O Sr O Sr O Sr O Sr O Sr O Sr O O Ba O Ge O O Ge O Ba O O Ba O Ge O O Ge O Ba O O Ba O Ge O O Ge O Ba O O Ba O Ge O O Ge O Ba O O Ba O Ge O O Ge O Ba O O Ba O Ge O O Ge O Ba O O Ba O Ge O O Ge O Ba O O Ba O Ge O O Ge O Ba O O Ba O Ge O O Ge O Ba O O Ba O Ge O O Ge O Ba O O Ba O Ge O O Ge O Ba O O Ba O Ge O O Ge O Ba O", "substrate_atoms": 112, "positions_from_the_learned_potential_A": [[-7.28, -10.92, 6.59], [-5.46, -9.11, 6.66], [-5.46, -9.1, 9.14], [-7.28, -10.92, 9.14], [-7.28, -10.92, 11.72], [-5.46, -9.1, 11.72], [-5.46, -9.1, 14.29], [-7.28, -10.92, 14.29], [-7.28, -10.92, 16.87], [-5.46, -9.1, 16.87], [-5.42, -9.11, 19.46], [-7.29, -10.9, 19.46], [-7.23, -10.89, 22.01], [-5.33, -9.12, 22.03], [-7.28, -7.28, 6.59], [-5.46, -5.47, 6.66], [-5.46, -5.46, 9.14], [-7.28, -7.28, 9.14], [-7.28, -7.28, 11.72], [-5.46, -5.46, 11.72], [-5.46, -5.46, 14.29], [-7.28, -7.28, 14.29], [-7.28, -7.28, 16.87], [-5.46, -5.46, 16.87], [-5.48, -5.45, 19.48], [-7.23, -7.32, 19.4], [-7.27, -7.38, 21.99], [-5.5, -5.45, 22.01], [-7.28, -3.64, 6.59], [-5.46, -1.82, 6.66], [-5.46, -1.82, 9.14], [-7.28, -3.64, 9.14], [-7.28, -3.64, 11.72], [-5.46, -1.82, 11.72], [-5.46, -1.82, 14.29], [-7.28, -3.64, 14.29], [-7.28, -3.64, 16.87], [-5.46, -1.82, 16.87], [-5.46, -1.81, 19.44], [-7.31, -3.61, 19.42], [-7.27, -3.55, 22.03], [-5.48, -1.84, 21.81], [-3.64, -10.92, 6.59], [-9.1, -9.11, 6.66], [-9.1, -9.1, 9.14], [-3.64, -10.92, 9.14], [-3.64, -10.92, 11.72], [-9.1, -9.1, 11.72], [-9.1, -9.1, 14.29], [-3.64, -10.92, 14.29], [-3.64, -10.92, 16.87], [-9.1, -9.1, 16.87], [-9.1, -9.11, 19.43], [-3.62, -10.94, 19.4], [-3.65, -10.99, 22.0], [-9.14, -9.12, 21.85], [-3.64, -7.28, 6.59], [-1.82, -5.47, 6.66], [-1.82, -5.46, 9.14], [-3.64, -7.28, 9.14], [-3.64, -7.28, 11.72], [-1.82, -5.46, 11.72], [-1.82, -5.46, 14.29], [-3.64, -7.28, 14.29], [-3.64, -7.28, 16.87], [-1.82, -5.46, 16.87], [-1.79, -5.45, 19.44], [-3.65, -7.26, 19.45], [-3.55, -7.22, 21.96], [-1.68, -5.52, 21.86], [-3.64, -3.64, 6.59], [-1.82, -1.82, 6.66], [-1.82, -1.82, 9.14], [-3.64, -3.64, 9.14], [-3.64, -3.64, 11.72], [-1.82, -1.82, 11.72], [-1.82, -1.82, 14.29], [-3.64, -3.64, 14.29], [-3.64, -3.64, 16.87], [-1.82, -1.82, 16.87], [-1.86, -1.81, 19.5], [-3.62, -3.66, 19.46], [-3.66, -3.71, 22.07], [-1.91, -1.78, 22.13], [-7.28, -14.56, 6.59], [-5.46, -12.75, 6.66], [-5.46, -12.74, 9.14], [-7.28, -14.56, 9.14], [-3.64, 0.0, 11.72], [-5.46, -12.74, 11.72], [-5.46, -12.74, 14.29], [-3.64, 0.0, 14.29], [-3.64, 0.0, 16.87], [-5.46, -12.74, 16.87], [-5.48, -12.76, 19.41], [-7.3, -14.56, 19.41], [-7.34, -14.53, 22.12], [-5.5, -12.74, 21.76], [-3.64, -14.56, 6.59], [-9.1, -12.75, 6.66], [-9.1, -12.74, 9.14], [-3.64, -14.56, 9.14], [0.0, 0.0, 11.72], [-9.1, -12.74, 11.72], [-9.1, -12.74, 14.29], [0.0, 0.0, 14.29], [0.0, 0.0, 16.87], [-9.1, -12.74, 16.87], [-9.1, -12.75, 19.48], [-3.65, -14.56, 19.48], [-3.7, -14.55, 22.05], [-9.09, -12.72, 22.14], [-5.59, -4.15, 41.41], [-0.87, -3.2, 41.04], [-3.26, -2.29, 40.54], [-4.76, -3.12, 40.33], [-3.15, -5.36, 39.99], [-4.81, -3.76, 38.63], [-3.89, -5.28, 38.36], [-7.79, -2.92, 38.27], [-2.93, -1.87, 37.57], [-2.83, -4.9, 37.05], [-1.89, -1.34, 35.21], [-3.69, -5.73, 34.72], [-4.09, -3.05, 34.06], [-2.57, -2.25, 33.92], [-1.4, -3.59, 33.6], [-2.42, -1.52, 32.27], [-7.96, -3.67, 31.95], [-4.06, -6.05, 31.79], [-4.38, -3.47, 31.16], [-1.74, -4.07, 30.66], [-5.42, -4.01, 28.83], [-0.89, -3.19, 28.45], [-3.26, -2.21, 27.67], [-4.77, -3.06, 27.55], [-3.14, -5.3, 27.29], [-4.94, -3.82, 25.94], [-3.79, -5.18, 25.6], [-7.33, -2.82, 24.7], [-2.52, -1.77, 24.91], [-2.67, -4.51, 24.5], [-2.86, -7.79, 41.41], [-5.42, -6.84, 41.04], [-7.81, -5.93, 40.54], [-2.03, -6.76, 40.33], [-7.7, -9.0, 39.99], [-2.08, -7.4, 38.63], [-8.44, -8.92, 38.36], [-5.06, -6.56, 38.27], [-7.49, -5.51, 37.57], [-7.38, -8.54, 37.05], [-6.44, -4.98, 35.21], [-8.24, -9.37, 34.72], [-8.64, -6.69, 34.06], [-7.12, -5.89, 33.92], [-5.95, -7.23, 33.6], [-6.98, -5.16, 32.27], [-5.23, -7.32, 31.95], [-8.61, -9.69, 31.79], [-8.93, -7.11, 31.16], [-6.3, -7.71, 30.66], [-2.63, -7.65, 28.76], [-5.38, -6.87, 28.37], [-7.71, -5.82, 27.65], [-1.96, -6.64, 27.54], [-7.63, -8.99, 27.19], [-2.06, -7.32, 25.88], [-8.34, -8.79, 25.54], [-4.86, -6.52, 25.36], [-7.3, -5.45, 24.93], [-7.18, -8.23, 24.41], [-7.41, -11.43, 41.41], [-2.69, -10.48, 41.04], [-5.08, -9.57, 40.54], [-6.58, -10.4, 40.33], [-4.97, -12.64, 39.99], [-6.63, -11.04, 38.63], [-5.71, -12.56, 38.36], [-9.61, -10.2, 38.27], [-4.75, -9.15, 37.57], [-4.65, -12.18, 37.05], [-3.71, -8.62, 35.21], [-5.51, -13.01, 34.72], [-5.91, -10.33, 34.06], [-4.39, -9.53, 33.92], [-3.22, -10.87, 33.6], [-4.25, -8.8, 32.27], [-9.78, -10.96, 31.95], [-5.88, -13.33, 31.79], [-6.2, -10.75, 31.16], [-3.56, -11.35, 30.66], [-7.19, -11.34, 28.68], [-2.62, -10.47, 28.35], [-4.96, -9.6, 27.58], [-6.5, -10.39, 27.42], [-5.12, -12.85, 27.02], [-6.63, -11.09, 25.75], [-5.52, -12.48, 25.29], [-9.47, -10.07, 25.37], [-4.65, -9.06, 24.83], [-4.22, -11.78, 24.43], [-1.04, -0.51, 41.41], [-7.24, -14.12, 41.04], [-9.63, -13.21, 40.54], [-3.85, -14.04, 40.33], [-5.88, -1.72, 39.99], [-0.26, -0.12, 38.63], [-6.62, -1.64, 38.36], [-6.88, -13.84, 38.27], [-9.31, -12.79, 37.57], [-5.56, -1.26, 37.05], [-8.26, -12.26, 35.21], [-6.42, -2.09, 34.72], [-10.46, -13.97, 34.06], [-8.94, -13.17, 33.92], [-7.77, -14.51, 33.6], [-8.8, -12.44, 32.27], [-3.41, -0.03, 31.95], [-6.79, -2.41, 31.79], [-10.75, -14.39, 31.16], [-4.48, -0.43, 30.66], [-0.88, -0.39, 28.71], [-7.25, -14.13, 28.4], [-9.64, -13.19, 27.6], [-3.85, -14.06, 27.4], [-6.04, -1.84, 27.2], [-0.27, -0.27, 25.76], [-6.33, -1.6, 25.42], [-6.55, -13.67, 24.62], [-9.04, -12.66, 24.91], [-5.01, -0.83, 24.67]], "relaxed_positions_A": [[-7.28, -10.92, 6.59], [-5.46, -9.11, 6.66], [-5.46, -9.1, 9.14], [-7.28, -10.92, 9.14], [-7.28, -10.92, 11.72], [-5.46, -9.1, 11.72], [-5.46, -9.1, 14.29], [-7.28, -10.92, 14.29], [-7.28, -10.92, 16.87], [-5.46, -9.1, 16.87], [-5.42, -9.11, 19.44], [-7.29, -10.9, 19.49], [-7.23, -10.89, 21.99], [-5.32, -9.12, 22.06], [-7.28, -7.28, 6.59], [-5.46, -5.47, 6.66], [-5.46, -5.46, 9.14], [-7.28, -7.28, 9.14], [-7.28, -7.28, 11.72], [-5.46, -5.46, 11.72], [-5.46, -5.46, 14.29], [-7.28, -7.28, 14.29], [-7.28, -7.28, 16.87], [-5.46, -5.46, 16.87], [-5.48, -5.45, 19.46], [-7.23, -7.32, 19.42], [-7.26, -7.38, 21.95], [-5.53, -5.45, 22.04], [-7.28, -3.64, 6.59], [-5.46, -1.82, 6.66], [-5.46, -1.82, 9.14], [-7.28, -3.64, 9.14], [-7.28, -3.64, 11.72], [-5.46, -1.82, 11.72], [-5.46, -1.82, 14.29], [-7.28, -3.64, 14.29], [-7.28, -3.64, 16.87], [-5.46, -1.82, 16.87], [-5.46, -1.82, 19.42], [-7.31, -3.61, 19.45], [-7.28, -3.54, 21.99], [-5.49, -1.85, 21.8], [-3.64, -10.92, 6.59], [-9.1, -9.11, 6.66], [-9.1, -9.1, 9.14], [-3.64, -10.92, 9.14], [-3.64, -10.92, 11.72], [-9.1, -9.1, 11.72], [-9.1, -9.1, 14.29], [-3.64, -10.92, 14.29], [-3.64, -10.92, 16.87], [-9.1, -9.1, 16.87], [-9.1, -9.11, 19.42], [-3.62, -10.95, 19.42], [-3.65, -10.99, 21.97], [-9.15, -9.12, 21.85], [-3.64, -7.28, 6.59], [-1.82, -5.47, 6.66], [-1.82, -5.46, 9.14], [-3.64, -7.28, 9.14], [-3.64, -7.28, 11.72], [-1.82, -5.46, 11.72], [-1.82, -5.46, 14.29], [-3.64, -7.28, 14.29], [-3.64, -7.28, 16.87], [-1.82, -5.46, 16.87], [-1.79, -5.45, 19.43], [-3.65, -7.26, 19.47], [-3.54, -7.22, 21.94], [-1.67, -5.53, 21.87], [-3.64, -3.64, 6.59], [-1.82, -1.82, 6.66], [-1.82, -1.82, 9.14], [-3.64, -3.64, 9.14], [-3.64, -3.64, 11.72], [-1.82, -1.82, 11.72], [-1.82, -1.82, 14.29], [-3.64, -3.64, 14.29], [-3.64, -3.64, 16.87], [-1.82, -1.82, 16.87], [-1.86, -1.81, 19.47], [-3.62, -3.67, 19.48], [-3.68, -3.72, 22.06], [-1.92, -1.78, 22.17], [-7.28, -14.56, 6.59], [-5.46, -12.75, 6.66], [-5.46, -12.74, 9.14], [-7.28, -14.56, 9.14], [-3.64, 0.0, 11.72], [-5.46, -12.74, 11.72], [-5.46, -12.74, 14.29], [-3.64, 0.0, 14.29], [-3.64, 0.0, 16.87], [-5.46, -12.74, 16.87], [-5.48, -12.76, 19.4], [-7.31, -14.56, 19.44], [-7.35, -14.53, 22.07], [-5.52, -12.76, 21.77], [-3.64, -14.56, 6.59], [-9.1, -12.75, 6.66], [-9.1, -12.74, 9.14], [-3.64, -14.56, 9.14], [0.0, 0.0, 11.72], [-9.1, -12.74, 11.72], [-9.1, -12.74, 14.29], [0.0, 0.0, 14.29], [0.0, 0.0, 16.87], [-9.1, -12.74, 16.87], [-9.1, -12.75, 19.45], [-3.65, -14.56, 19.5], [-3.7, -14.55, 22.02], [-9.09, -12.72, 22.16], [-5.56, -4.13, 41.34], [-0.84, -3.18, 40.96], [-3.24, -2.26, 40.46], [-4.74, -3.09, 40.26], [-3.13, -5.33, 39.92], [-4.79, -3.74, 38.55], [-3.87, -5.26, 38.28], [-7.77, -2.9, 38.2], [-2.91, -1.84, 37.49], [-2.81, -4.87, 36.98], [-1.86, -1.32, 35.14], [-3.67, -5.71, 34.65], [-4.07, -3.02, 33.99], [-2.55, -2.22, 33.84], [-1.37, -3.57, 33.53], [-2.4, -1.5, 32.2], [-7.93, -3.65, 31.88], [-4.04, -6.03, 31.71], [-4.36, -3.45, 31.09], [-1.72, -4.05, 30.59], [-5.43, -3.99, 28.81], [-0.88, -3.17, 28.33], [-3.25, -2.2, 27.69], [-4.76, -3.04, 27.54], [-3.14, -5.28, 27.27], [-4.94, -3.8, 25.93], [-3.81, -5.16, 25.58], [-7.36, -2.82, 24.78], [-2.53, -1.75, 24.84], [-2.68, -4.5, 24.49], [-2.83, -7.77, 41.34], [-5.4, -6.82, 40.96], [-7.79, -5.9, 40.46], [-2.01, -6.74, 40.26], [-7.68, -8.97, 39.92], [-2.06, -7.38, 38.55], [-8.42, -8.9, 38.28], [-5.04, -6.54, 38.2], [-7.46, -5.48, 37.49], [-7.36, -8.52, 36.98], [-6.41, -4.96, 35.14], [-8.22, -9.35, 34.65], [-8.62, -6.66, 33.99], [-7.1, -5.87, 33.84], [-5.92, -7.21, 33.53], [-6.95, -5.14, 32.2], [-5.2, -7.29, 31.88], [-8.59, -9.67, 31.71], [-8.91, -7.09, 31.09], [-6.27, -7.69, 30.59], [-2.63, -7.62, 28.74], [-5.38, -6.85, 28.26], [-7.72, -5.8, 27.64], [-1.96, -6.62, 27.51], [-7.63, -8.95, 27.17], [-2.07, -7.3, 25.85], [-8.36, -8.78, 25.52], [-4.89, -6.5, 25.39], [-7.33, -5.45, 24.83], [-7.2, -8.22, 24.39], [-7.38, -11.41, 41.34], [-2.67, -10.46, 40.96], [-5.06, -9.55, 40.46], [-6.56, -10.38, 40.26], [-4.95, -12.62, 39.92], [-6.61, -11.02, 38.55], [-5.69, -12.54, 38.28], [-9.59, -10.18, 38.2], [-4.73, -9.12, 37.49], [-4.63, -12.16, 36.98], [-3.68, -8.6, 35.14], [-5.49, -12.99, 34.65], [-5.89, -10.31, 33.99], [-4.37, -9.51, 33.84], [-3.19, -10.85, 33.53], [-4.22, -8.78, 32.2], [-9.75, -10.93, 31.88], [-5.86, -13.31, 31.71], [-6.18, -10.73, 31.09], [-3.54, -11.33, 30.59], [-7.2, -11.3, 28.67], [-2.62, -10.45, 28.25], [-4.98, -9.56, 27.6], [-6.5, -10.35, 27.41], [-5.08, -12.77, 27.03], [-6.63, -11.06, 25.75], [-5.52, -12.45, 25.3], [-9.49, -10.06, 25.39], [-4.69, -9.05, 24.77], [-4.24, -11.76, 24.41], [-1.01, -0.48, 41.34], [-7.22, -14.1, 40.96], [-9.61, -13.19, 40.46], [-3.83, -14.02, 40.26], [-5.86, -1.69, 39.92], [-0.24, -0.09, 38.55], [-6.6, -1.62, 38.28], [-6.86, -13.82, 38.2], [-9.28, -12.77, 37.49], [-5.54, -1.23, 36.98], [-8.23, -12.24, 35.14], [-6.4, -2.07, 34.65], [-10.44, -13.95, 33.99], [-8.92, -13.15, 33.84], [-7.74, -14.49, 33.53], [-8.77, -12.42, 32.2], [-3.38, -0.01, 31.88], [-6.77, -2.39, 31.71], [-10.73, -14.37, 31.09], [-4.45, -0.41, 30.59], [-0.89, -0.36, 28.71], [-7.24, -14.11, 28.28], [-9.62, -13.17, 27.61], [-3.84, -14.02, 27.4], [-6.01, -1.79, 27.21], [-0.28, -0.24, 25.77], [-6.35, -1.58, 25.43], [-6.57, -13.67, 24.71], [-9.06, -12.65, 24.85], [-5.04, -0.81, 24.65]], "largest_force_eV_per_A": 0.064}, "notes_on_the_results": {"warnings": ["The slab of BaGeO₃ carries a field, by which its levels are put 0.12 eV higher at the interface than in its middle. The values are less sure for that."]}, "run_times": ["structure search with the learned potential PET-MAD and D3 (232 atoms): 605 s on 16 vCPUs (AMD EPYC).", "r²SCAN+rVV10 potentials and edges of a bulk crystal in our DFT code, 2 runs (2 to 20 atoms): 6 to 19 s each on 16 vCPUs (AMD EPYC, Intel Xeon).", "HSE06 band edges of a bulk crystal in our DFT code (2 atoms): 6 s on 16 vCPUs (Intel Xeon).", "HSE06 band edges of a bulk crystal in our DFT code (20 atoms): 12 s on 60 vCPUs (AMD EPYC).", "r²SCAN+rVV10 relaxation of a slab in our DFT code, 3 runs (112 to 232 atoms): 67 to 1,929 s each on 16 vCPUs (AMD EPYC).", "r²SCAN+rVV10 single point of a slab in our DFT code, 3 runs (112 to 232 atoms): 34 to 347 s each on 16 vCPUs (AMD EPYC)."]}